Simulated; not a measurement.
{"material": "P6/mmm YSi₂(11-20) on Fm-3m RaF₂(111)", "family": "metals on semiconductors and insulators", "design": {"substrate": "RaF2", "film": "YSi2 P6/mmm", "fit": 1}, "method": "One abrupt interface between two stoichiometric slabs in vacuum, at 0 K, with the film strained to the substrate. Indices are on the axes of each space group's standard setting. Each crystal was relaxed beforehand in r²SCAN+rVV10 in VASP. The learned potential PET-MAD ranked its faces and endings, and with D3 chose the arrangement, and but for magnetic metals and some other magnets set the film's thinning and inner displacements and each slab's far face, which DFT holds as they are. r²SCAN+rVV10 in our DFT code (PAW, 480 eV, dipole correction) relaxed up to 6 Å on each side of the interface, and the same atoms of each slab alone, for up to three pairs of endings. The values are those of the pair with the highest work of separation less the cost of its two cuts, which is the potential's less what the bare slabs gain in DFT. Band edges are those of the unstrained bulk crystals in HSE06, plus any spin–orbit shift from r²SCAN in VASP, lined up by the atoms' potentials in each slab's middle, and followed to the interface along any field there.", "check_against_measurements": {"summary": "The barriers were compared with published measurements on 249 pairs, whatever face was measured and with a pair's two barriers related by its measured gap, and were 0.45 eV off for electrons and 0.53 for holes (root mean square), with the largest misses on wide gaps. Their differences between two substrates under one metal beat predicting none, though for electrons only narrowly without the gaps of over 5 eV, but those between two metals on one substrate didn't: they were 0.44 eV off against 0.38, though 70% of those measured at 0.2 eV or more had the right sign. The works were compared with those of 62 pairs, mostly from liquid drops on ceramics or glass and then raised by 28% (the median by which the solid metals' calculated surface energies exceed their liquids' measured surface tensions), and were 0.76 J/m² too high on average, most of all on nitrides, SiC and diamond, and their differences were worse than predicting none (1.04 against 0.54 J/m²). The dipole is unchecked. Where two metals' barriers were calculated to differ by 0.65 eV or more, the measured difference was typically a third of that, so a ranking of metals is the calculation's, and may not hold in real contacts. The 25 electron barriers that were calculated at 0.6 eV or less, with 1.5 eV or more for holes, were 0.5 eV too low on average. About a fifth of the library was added after this comparison: most of its magnets, ordered alloys and semimetals, every crystal of over 24 atoms, and those with Pr, Nd or a noble gas. Eleven electron barriers with those metals, seven of them Cr's, were then 0.77 eV off, or 0.43 without Cr on BN, which was 2.2 eV too low. Three more were stopped unfinished.", "properties": {"electron barrier": {"bar": "missed, with an error in a change of substrate of 0.63 eV, against a bar of 0.40 and 1.31 for predicting no change", "least_change_taken_as_resolved": "0.65 eV"}, "hole barrier": {"bar": "missed, with an error in a change of substrate of 0.80 eV, against a bar of 0.40 and 1.71 for predicting no change", "least_change_taken_as_resolved": "0.8 eV"}}, "failed": {"a barrier's change between two metals on one substrate": "an error of 0.44 eV, against a bar of 0.40 and 0.38 for predicting no change", "work of separation": "an error in a change of 1.04 J/m², against a bar of 0.45 and 0.54 for predicting no change"}}, "known_limit": "Against measurements of liquid metals on crystals with a gap, this method's works of separation did worse than predicting no change. They are those of ideal, clean faces, and can be many times the measured ones, above all on diamond, SiC and nitrides.", "warnings": ["Nothing tests how far the two crystals would react in time, or whether this interface could be grown. Other faces, endings or oxygen contents can give very different values."], "substrate": {"formula": "RaF2", "space_group": "Fm-3m", "lattice_lengths_A": [6.355, 6.355, 6.355], "face": "(111)", "cells_in_the_ending": 1, "outer_planes_before_relaxing": "F, Ra at 0.9 Å, F at 1.8 Å", "on_the_relaxed_bare_face": "each element's outermost atom lies at a depth of 0.0 Å for F and 0.8 Å for Ra", "hse06_gap_eV": 7.8, "r2scan_rvv10_gap_without_spin_orbit_coupling_eV": 6.5, "spin_orbit_coupling_included": true, "bare_ionisation_energy_eV": 8.53, "bare_electron_affinity_eV": 0.73}, "film": {"formula": "YSi2", "space_group": "P6/mmm", "lattice_lengths_A": [4.067, 4.067, 3.975], "face": "(11-20)", "cells_in_the_ending": 1, "outer_planes_before_relaxing": "YSi₂, YSi₂ at 2.0 Å", "on_the_relaxed_bare_face": "each element's outermost atom lies at a depth of 0.0 Å for Si and 0.3 Å for Y", "note": "The lattice lengths are the unstrained crystal's, and the bare levels the strained film's.", "bare_work_function_eV": 3.79}, "fit": "2 cells of YSi₂(11-20) on 3 of RaF₂(111), with [1-101] along [1-21], in 52.5 Å² and 81 atoms; the film is strained by −2.1% and −4.3% in the plane and +4.0% along its normal", "values": {"electron_barrier_eV": 2.2, "hole_barrier_eV": 5.6, "work_of_separation_J_per_m2": 0.61, "shortest_distance_across_A": 2.19, "interface_dipole_eV": 0.86}, "standard_errors": {}, "definitions": {"electron_barrier_eV": "The substrate's conduction edge less the Fermi level.", "hole_barrier_eV": "The Fermi level less the substrate's valence edge.", "work_of_separation_J_per_m2": "The energy to part the interface into two relaxed slabs, with the film still strained.", "shortest_distance_across_A": "The shortest distance between an atom of the substrate and one of the film.", "interface_dipole_eV": "How far joining raises the film's levels against the substrate's, from where a common vacuum level puts them."}, "search": ["the learned potential PET-MAD, with D3's dispersion, relaxed 32 placings, and has a work of separation of 1.00 J/m² for this one", "RaF₂ ends, before relaxing and in one cell of its face, in F, Ra at 0.9 Å, F at 1.8 Å", "YSi₂ ends, before relaxing and in one cell of its face, in YSi₂, YSi₂ at 2.0 Å"], "other_endings": [], "bonding": "shortest distance across 2.19 Å (Y–F, the film's atom first); contacts within 1.17 times their covalent radii and 0.7 Å of both atoms' shortest: Y–F 1.9 per nm² at 2.19 Å, Si–Ra 3.8 per nm² at 3.65–3.67 Å, Y–Ra 1.9 per nm² at 4.12 Å", "structure": {"cell_A": [[0.0, 7.783, 0.0], [-6.741, -3.892, 0.0], [0.0, 0.0, 43.2]], "symbols": "F Ra F F Ra F F Ra F F Ra F F Ra F F Ra F F Ra F F Ra F F Ra F F Ra F F Ra F F Ra F F Ra F F Ra F F Ra F Y Si Si Y Si Si Y Si Si Y Si Si Y Si Si Y Si Si Y Si Si Y Si Si Y Si Si Y Si Si Y Si Si Y Si Si", "substrate_atoms": 45, "positions_from_the_learned_potential_A": [[-2.26, 1.29, 6.95], [-4.51, 2.59, 7.71], [-4.5, -0.01, 8.72], [-4.49, 2.6, 10.48], [-4.49, 0.0, 11.49], [-2.25, 1.3, 12.41], [-4.49, 0.0, 14.24], [-2.25, 1.3, 15.16], [-4.49, 2.59, 16.08], [-2.25, 1.3, 17.91], [-4.5, 2.58, 18.96], [-4.49, -0.04, 19.68], [-4.52, 3.07, 21.66], [-4.5, 0.13, 22.56], [-2.25, 1.31, 21.39], [-4.51, 5.18, 6.95], [-0.01, 2.59, 7.71], [-0.01, 7.78, 8.72], [-6.74, -1.29, 10.48], [-6.74, 3.89, 11.49], [-4.49, -2.59, 12.41], [-6.74, 3.89, 14.24], [-4.49, 5.19, 15.16], [-6.74, -1.3, 16.08], [-4.49, 5.19, 17.91], [-0.02, 2.6, 18.96], [-6.72, -3.88, 19.76], [-6.39, -1.53, 21.68], [-0.12, -0.06, 22.55], [-4.05, -2.33, 23.68], [-0.01, 5.18, 6.95], [-2.26, -1.3, 7.71], [-2.26, 3.89, 8.72], [-2.25, -1.29, 10.48], [-2.25, 3.89, 11.49], [-0.0, 5.19, 12.41], [-2.25, 3.89, 14.24], [0.0, 5.19, 15.16], [-2.25, 6.49, 16.08], [0.0, 5.19, 17.91], [-2.24, 6.49, 18.96], [-2.27, 3.91, 19.68], [-2.41, -1.39, 21.68], [-2.13, 3.82, 22.57], [-6.71, 1.29, 21.38], [-5.45, 0.78, 35.99], [-1.49, 5.6, 36.25], [-6.03, -2.09, 36.25], [-0.39, -0.2, 34.11], [-6.54, -1.21, 34.12], [-0.97, 4.71, 34.12], [-5.44, 0.78, 32.01], [-1.5, 5.62, 32.04], [-6.01, -2.12, 32.04], [-0.38, -0.2, 29.94], [-6.55, -1.19, 29.95], [-0.96, 4.69, 29.95], [-5.45, 0.79, 27.9], [-1.53, 5.57, 27.86], [-5.99, -2.08, 27.86], [-0.38, -0.19, 26.17], [-6.6, -1.21, 25.72], [-0.87, 4.78, 25.71], [-2.07, 2.73, 35.99], [-4.86, 3.66, 36.25], [-2.66, -0.15, 36.25], [-3.76, -2.14, 34.11], [-3.17, 0.74, 34.12], [-4.34, 2.76, 34.12], [-2.07, 2.72, 32.01], [-4.87, 3.68, 32.04], [-2.64, -0.18, 32.04], [-3.76, -2.14, 29.98], [-3.18, 0.75, 29.95], [-4.32, 2.74, 29.95], [-2.06, 2.7, 27.89], [-4.81, 3.67, 27.86], [-2.7, -0.19, 27.87], [-3.77, -2.16, 25.85], [-3.07, 0.77, 25.73], [-4.38, 2.7, 25.72]], "relaxed_positions_A": [[-2.26, 1.29, 6.95], [-4.51, 2.59, 7.71], [-4.5, -0.01, 8.72], [-4.49, 2.6, 10.48], [-4.49, 0.0, 11.49], [-2.25, 1.3, 12.41], [-4.49, 0.0, 14.24], [-2.25, 1.3, 15.16], [-4.49, 2.59, 16.08], [-2.25, 1.3, 17.91], [-4.48, 2.6, 18.83], [-4.48, 0.03, 19.77], [-4.45, 2.7, 21.55], [-4.46, 0.08, 22.5], [-2.18, 1.29, 23.04], [-4.51, 5.18, 6.95], [-0.01, 2.59, 7.71], [-0.01, 7.78, 8.72], [-6.74, -1.29, 10.48], [-6.74, 3.89, 11.49], [-4.49, -2.59, 12.41], [-6.74, 3.89, 14.24], [-4.49, 5.19, 15.16], [-6.74, -1.3, 16.08], [-4.49, 5.19, 17.91], [0.01, 2.6, 18.83], [-6.73, -3.89, 19.76], [-6.62, -1.32, 21.55], [0.03, 0.01, 22.44], [-4.37, -2.53, 23.81], [-0.01, 5.18, 6.95], [-2.26, -1.3, 7.71], [-2.26, 3.89, 8.72], [-2.25, -1.29, 10.48], [-2.25, 3.89, 11.49], [0.0, 5.19, 12.41], [-2.25, 3.89, 14.24], [0.0, 5.19, 15.16], [-2.25, 6.49, 16.08], [0.0, 5.19, 17.91], [-2.25, 6.49, 18.84], [-2.22, 3.89, 19.77], [-2.28, -1.32, 21.56], [-2.16, 3.88, 22.5], [-6.71, 1.35, 23.04], [-6.06, 0.46, 36.25], [-2.11, 5.28, 36.52], [-6.65, -2.42, 36.52], [-1.0, -0.52, 34.38], [-7.16, -1.53, 34.39], [-1.59, 4.39, 34.39], [-6.06, 0.46, 32.28], [-2.11, 5.3, 32.3], [-6.63, -2.45, 32.31], [-0.99, -0.55, 30.26], [-7.15, -1.54, 30.21], [-1.55, 4.32, 30.24], [-6.04, 0.42, 28.17], [-2.14, 5.21, 28.16], [-6.55, -2.46, 28.14], [-0.98, -0.58, 26.4], [-7.18, -1.62, 26.02], [-1.5, 4.35, 26.08], [-2.69, 2.4, 36.25], [-5.48, 3.34, 36.52], [-3.28, -0.47, 36.52], [-4.38, -2.46, 34.38], [-3.79, 0.42, 34.39], [-4.96, 2.44, 34.39], [-2.69, 2.4, 32.28], [-5.48, 3.36, 32.3], [-3.26, -0.5, 32.31], [-4.36, -2.49, 30.27], [-3.79, 0.42, 30.22], [-4.93, 2.4, 30.22], [-2.64, 2.32, 28.17], [-5.41, 3.31, 28.13], [-3.28, -0.57, 28.16], [-4.34, -2.52, 26.0], [-3.71, 0.39, 26.06], [-4.97, 2.36, 26.01]], "largest_force_eV_per_A": 0.026}, "run_times": ["structure search with the learned potential PET-MAD and D3 (81 atoms): 116 s on 16 vCPUs (AMD EPYC).", "r²SCAN+rVV10 potentials and edges of a bulk crystal in our DFT code (3 atoms): 5 s on 16 vCPUs (AMD EPYC).", "HSE06 band edges of a bulk crystal in our DFT code (3 atoms): 33 s on 16 vCPUs (AMD EPYC).", "r²SCAN+rVV10 relaxation of a slab in our DFT code, 4 runs (45 to 81 atoms): 351 to 4,178 s each on 16 vCPUs (AMD EPYC, Intel Xeon).", "r²SCAN+rVV10 single point of a slab in our DFT code, 2 runs (45 to 81 atoms): 283 to 1,191 s each on 16 vCPUs (Intel Xeon).", "r²SCAN+rVV10 relaxation of a slab in our DFT code (36 atoms): 49 s on 16 vCPUs (Intel Xeon).", "r²SCAN+rVV10 single point of a slab in our DFT code (36 atoms): 79 s on 16 vCPUs (Intel Xeon)."]}